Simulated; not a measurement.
{"formula": "RaCdOSe", "space_group": "P6_3mc", "property": "Bader charges", "method": {"name": "r²SCAN+rVV10, with Bader's analysis of the density", "program": "our DFT code", "known_error": "In our tests on over 100 crystals, our DFT code's and VASP's mean charges of an element differed by 0.01 e in the median, and by about 0.3 e at most, in perchlorates, where our DFT code's match a calculation with all the electrons."}, "notes": ["A Bader charge is not an oxidation state: in a salt it's usually smaller, and in an alloy it also counts how the atoms share the space.", "Our own script averages the atoms' charges, and gives any maximum of the density on a bond between two like atoms of a non-metal or metalloid to those atoms.", "The values leave out spin–orbit coupling.", "The remaining notes are on the crystal's structure and ground state.", "Nearly all the compounds of Ra from which the hull is built are copies of like elements' compounds, so a missing competing phase is likelier than usual.", "The gap of an oxide of Zn, Cd, In or tetravalent Sn in r²SCAN+rVV10 is often half the real one.", "With spin–orbit coupling a gap in r²SCAN+rVV10 is usually too narrow, so it needn't be nearer the real one than the gap without."], "values": {"mean_charges_e": {"Ra": 1.55, "Cd": 0.86, "O": -1.39, "Se": -1.02}, "mean_basin_volumes_Å3": {"Ra": 30.8, "Cd": 21.4, "O": 18.4, "Se": 34.7}}, "structure": {"cell": {"a": 4.368, "c": 12.751}, "sites": [["Ra", "2b", "1/3", "2/3", 0], ["Cd", "2a", 0, 0, 0.2251], ["O", "2a", 0, 0, 0.0593], ["Se", "2b", "1/3", "2/3", 0.2997]], "relaxed_in": "r²SCAN+rVV10", "starting_structure": "a guess, made by putting other elements into another crystal's structure, with its cell estimated from like compounds, by learned potentials and a fit to DFT's volumes"}, "ground_state": {"method": "r²SCAN+rVV10", "program": "our DFT code", "energy_above_hull_meV_per_atom": 0, "magnetic_order": "none"}, "run_times": {"this_property": ["Our DFT code, r²SCAN+rVV10 single point with Bader charges (8 atoms, 243 k-points): 40 s on 4 vCPUs (Intel Xeon)."]}}